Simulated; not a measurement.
{"formula": "Sr8P5Se", "space_group": "I-4", "property": "plasma frequency and Fermi velocity", "method": {"name": "r²SCAN+rVV10", "program": "The DFT code and BoltzTraP2 26.3.1", "known_error": "In our tests on 28 metals, its plasma frequencies missed the measured ones by 13% in the median and were mostly too high, most of all in the magnets Fe and FeSn, at 1.7 and 2.6 times the measured."}, "notes": ["BoltzTraP2 interpolated the bands from 192 irreducible k-points. The sums over the Fermi surface are at 300 K, without spin–orbit coupling. The plasma frequency is Drude's, unscreened. All electrons are taken to have one mean free path λ, which isn't calculated. Correlations that make electrons heavier are left out."], "values": {"plasma_frequency_eV": 1.43, "rms_fermi_velocity_1e5_m_per_s": 1.94, "resistivity_times_mean_free_path_1e-16_ohm_m2": 50.7, "lowest_plasma_frequency_eV": 1.42, "highest_plasma_frequency_eV": 1.47, "resistivity_times_mean_free_path_along_best_axis_1e-16_ohm_m2": 48.4, "resistivity_times_mean_free_path_along_worst_axis_1e-16_ohm_m2": 51.9}, "structure": {"cell": {"a": 9.247, "c": 9.216}, "sites": [["Sr", "8g", 0.069, 0.3165, 0.9396], ["Sr", "8g", 0.07, 0.1767, 0.307], ["P", "2a", 0, 0, 0], ["P", "8g", 0.1277, 0.2496, 0.6231], ["Se", "2c", 0, 0.5, 0.25]], "relaxed_in": "r²SCAN+rVV10", "starting_structure": "a guess, made by putting other elements into another crystal's structure, and relaxing or resizing it with learned potentials"}, "ground_state": {"method": "r²SCAN+rVV10", "program": "dft", "energy_above_hull_meV_per_atom": 9, "magnetic_order": "none"}, "notes_on_the_results": {"notes": ["The plasma frequency is 1.42 eV in the ab plane and 1.47 along c, with a root mean square of 1.43. On their own k-mesh, these sums have 0.59 states per eV and atom at the Fermi level.", "The resistivity times λ is 51.9 × 10⁻¹⁶ Ω m² in the ab plane and 48.4 along c, with a harmonic mean of 50.7.", "The remaining notes are on the crystal's structure and ground state.", "The ground state's Fermi level lies about 0.3 eV below a gap of about 2.0 eV, with 1 hole between them for every 14 atoms."]}, "run_times": {"this_property": ["r²SCAN+rVV10 single point with band energies, 5 runs (14 atoms, 108 k-points): from 15 s (bands at 32 k-points) to 45 s (bands at 320 k-points) on 16 vCPUs (AMD EPYC), summing to 2.8 min.", "BoltzTraP2, band interpolation and Boltzmann transport, 3 runs (14 atoms, 5 bands): from 3 s (32 irreducible k-points) to 3 s (192 irreducible k-points) on 4 vCPUs (AMD EPYC), summing to 9 s.", "Together these used 45 vCPU-minutes."]}}